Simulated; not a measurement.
{"formula": "Pt4B", "space_group": "R-3m", "property": "orbital make-up of the electronic states", "method": {"name": "r²SCAN, with Löwdin's projections of the states", "program": "our DFT code", "known_error": "In our tests on 61 crystals, our DFT code and VASP agreed within 0.05 eV on a centre and 1 point on a share nine times in ten, but another choice of orbitals often changes a share by 10 to 60% of itself, and typically moves a centre by 0.1 eV, or by 0.3 for an early metal's d and 0.7 for a metal's p."}, "notes": ["Our DFT code projects the states on free atoms' orbitals, made orthogonal by Löwdin's method, and our own script averages over energy, so counts and shares are approximate.", "A shell's centre is the mean energy of the middle 80% of its filled states, over all its element's atoms, and its marks are the means around their 10% and 90% points. Its count includes its share of the bonds, so a formally empty shell has one too.", "Energies are from the Fermi level, and states are counted down to −12 eV, or −17 for B 2p. A shell may have gaps between its marks, so its centre is a mean and needn't be a level. Weight in a distant band can pull a mark far out, and the centre too.", "Densities of states are of both spins, and are converged to about 5%, except beside narrow peaks and in dips. Those at the Fermi level are averaged over about 0.1 eV, so beside a steep edge they take in its tail.", "The rest of the states lies in shells that aren't named, such as most elements' outer s, or in no orbital, as between the atoms. Most metals' empty p shells aren't projected on, so their neighbours' counts and shares take in part of that weight.", "These states are calculated without spin–orbit coupling, which would split Pt 5d."], "structure": {"cell": {"a": 5.558, "c": 15.843}, "sites": [["Pt", "6c", 0, 0, 0.0873], ["Pt", "18h", 0.1663, 0.8337, 0.2427], ["B", "6c", 0, 0, 0.3344]], "relaxed_in": "r²SCAN", "starting_structure": "a guess, made by putting other elements into another crystal's structure, and relaxing or resizing it with learned potentials"}, "values": {"filled_shells": {"Pt 5d": {"electrons_per_atom": 8.9, "centre_eV": -3.44, "lower_mark_eV": -6.3, "upper_mark_eV": -0.8}, "B 2p": {"electrons_per_atom": 2.4, "centre_eV": -5.63, "lower_mark_eV": -7.9, "upper_mark_eV": -1.9}}, "states_at_the_fermi_level_per_eV_per_atom": 0.58, "mean_states_per_eV_per_atom_in_ranges_from_the_fermi_level": {"−1.5 to 0 eV": 1.06, "−0.3 to 0 eV": 0.81, "0 to 0.3 eV": 0.48, "0 to 1.5 eV": 0.36}, "shares_at_the_fermi_level_percent": {"Pt 5d": 87, "B 2p": 4, "the rest": 9}, "states_at_the_fermi_level_per_eV_per_atom_of_its_element": {"Pt 5d": 0.63, "B 2p": 0.12}}, "ground_state": {"method": "r²SCAN", "program": "our DFT code", "energy_above_hull_meV_per_atom": 25, "magnetic_order": "none"}, "notes_on_the_results": {"notes": ["Within 1.5 eV of the Fermi level the density of states, per eV and atom and averaged over about 0.1 eV, is highest (1.40) at −0.65 eV. Within 1.5 eV of the Fermi level it is lowest (0.27) at +1.15 eV.", "The remaining notes are on the crystal's structure and ground state.", "Another structure of this formula, one from our own calculations in space group Pmma, lies 8 meV per atom below the crystal."]}, "run_times": {"this_property": ["Our DFT code, r²SCAN single point with density of states (10 atoms, 8×8×8 k-mesh, 14×14×14 k-mesh for the density of states): 16 s on 16 vCPUs (AMD EPYC)."]}}